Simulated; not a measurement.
{"material": "Fm-3m Al(111) on P2₁/m PbTi₃O₇(001)", "family": "metals on semiconductors and insulators", "design": {"substrate": "PbTi3O7", "film": "Al", "fit": 1}, "method": "One abrupt interface between two stoichiometric slabs in vacuum, at 0 K, with the film strained to the substrate. Indices are on the axes of each space group's standard setting. Each crystal was relaxed beforehand in r²SCAN+rVV10 in VASP. The learned potential PET-MAD ranked its faces and endings, and with D3 chose the arrangement, and but for magnetic metals and some other magnets set the film's thinning and inner displacements and each slab's far face, which DFT holds as they are. r²SCAN+rVV10 in our DFT code (PAW, 480 eV, dipole correction) relaxed up to 6 Å on each side of the interface, and the same atoms of each slab alone, for up to three pairs of endings. The values are those of the pair with the highest work of separation less the cost of its two cuts, which is the potential's less what the bare slabs gain in DFT. Band edges are those of the unstrained bulk crystals in HSE06, plus any spin–orbit shift from r²SCAN in VASP, lined up by the atoms' potentials in each slab's middle, and followed to the interface along any field there.", "check_against_measurements": {"summary": "The barriers were compared with published measurements on 249 pairs, whatever face was measured and with a pair's two barriers related by its measured gap, and were 0.45 eV off for electrons and 0.53 for holes (root mean square), with the largest misses on wide gaps. Their differences between two substrates under one metal beat predicting none, though for electrons only narrowly without the gaps of over 5 eV, but those between two metals on one substrate didn't: they were 0.44 eV off against 0.38, though 70% of those measured at 0.2 eV or more had the right sign. The works were compared with those of 62 pairs, mostly from liquid drops on ceramics or glass and then raised by 28% (the median by which the solid metals' calculated surface energies exceed their liquids' measured surface tensions), and were 0.76 J/m² too high on average, most of all on nitrides, SiC and diamond, and their differences were worse than predicting none (1.04 against 0.54 J/m²). The dipole is unchecked. Where two metals' barriers were calculated to differ by 0.65 eV or more, the measured difference was typically a third of that, so a ranking of metals is the calculation's, and may not hold in real contacts. The 25 electron barriers that were calculated at 0.6 eV or less, with 1.5 eV or more for holes, were 0.5 eV too low on average. About a fifth of the library was added after this comparison: most of its magnets, ordered alloys and semimetals, every crystal of over 24 atoms, and those with Pr, Nd or a noble gas. Eleven electron barriers with those metals, seven of them Cr's, were then 0.77 eV off, or 0.43 without Cr on BN, which was 2.2 eV too low. Three more were stopped unfinished.", "properties": {"electron barrier": {"bar": "missed, with an error in a change of substrate of 0.63 eV, against a bar of 0.40 and 1.31 for predicting no change", "least_change_taken_as_resolved": "0.65 eV"}, "hole barrier": {"bar": "missed, with an error in a change of substrate of 0.80 eV, against a bar of 0.40 and 1.71 for predicting no change", "least_change_taken_as_resolved": "0.8 eV"}}, "failed": {"a barrier's change between two metals on one substrate": "an error of 0.44 eV, against a bar of 0.40 and 0.38 for predicting no change", "work of separation": "an error in a change of 1.04 J/m², against a bar of 0.45 and 0.54 for predicting no change"}}, "known_limit": "Against measurements of liquid metals on crystals with a gap, this method's works of separation did worse than predicting no change. They are those of ideal, clean faces, and can be many times the measured ones, above all on diamond, SiC and nitrides.", "warnings": ["Nothing tests how far the two crystals would react in time, or whether this interface could be grown. Other faces, endings or oxygen contents can give very different values."], "caution": "Some of these results are doubtful; see the notes after them.", "substrate": {"formula": "PbTi3O7", "space_group": "P2_1/m", "lattice_lengths_A": [6.585, 3.808, 10.722], "face": "(001)", "cells_in_the_ending": 1, "outer_planes_before_relaxing": "PbO, TiO at 0.9 Å, O at 1.3 Å, O₂ at 2.5 Å", "on_the_relaxed_bare_face": "each element's outermost atom lies at a depth of 0.0 Å for O, 0.2 Å for Pb and 1.2 Å for Ti", "hse06_gap_eV": 3.29, "r2scan_rvv10_gap_without_spin_orbit_coupling_eV": 2.32, "spin_orbit_coupling_included": true, "bare_ionisation_energy_eV": 6.09, "bare_electron_affinity_eV": 2.8}, "film": {"formula": "Al", "space_group": "Fm-3m", "lattice_lengths_A": [3.978, 3.978, 3.978], "face": "(111)", "cells_in_the_ending": 1, "outer_planes_before_relaxing": "Al, Al at 2.3 Å", "note": "The lattice lengths are the unstrained crystal's, and the bare levels the strained film's.", "bare_work_function_eV": 4.2}, "fit": "7 cells of Al(111) on 2 of PbTi₃O₇(001), with [2-31] along [1-10], in 50.1 Å² and 130 atoms; the film is strained by +2.3% and +2.2% in the plane and −1.6% along its normal", "values": {"electron_barrier_eV": 0.9, "hole_barrier_eV": 2.39, "work_of_separation_J_per_m2": 1.15, "shortest_distance_across_A": 1.73, "interface_dipole_eV": 0.5}, "standard_errors": {"electron_barrier_eV": 0.15, "hole_barrier_eV": 0.15, "interface_dipole_eV": 0.39, "shortest_distance_across_A": 0.05}, "definitions": {"electron_barrier_eV": "The substrate's conduction edge less the Fermi level.", "hole_barrier_eV": "The Fermi level less the substrate's valence edge.", "work_of_separation_J_per_m2": "The energy to part the interface into two relaxed slabs, with the film still strained.", "shortest_distance_across_A": "The shortest distance between an atom of the substrate and one of the film.", "interface_dipole_eV": "How far joining raises the film's levels against the substrate's, from where a common vacuum level puts them.", "standard_errors": "Rough allowances for tied endings, a field in a slab, charge in r²SCAN's bands or a semimetal's gap on the k-mesh. They aren't statistical, and leave out the method's own error."}, "search": ["the learned potential PET-MAD, with D3's dispersion, relaxed 32 placings of 2 pairs of endings, and has a work of separation of 1.24 J/m² for this one", "PbTi₃O₇ ends, before relaxing and in one cell of its face, in PbO, TiO at 0.9 Å, O at 1.3 Å, O₂ at 2.5 Å"], "other_endings": ["in the same DFT with PbTi₃O₇ ending in O, TiO at 0.8 Å, O at 1.0 Å, Ti at 1.6 Å, which ranks 0.01 J/m² behind: electron barrier 0.59 eV, hole barrier 2.70 eV, dipole −0.29 eV and work of separation 1.14 J/m², with a bare ionisation energy of 7.18 eV for PbTi₃O₇ and Al–O nearest across (its joined cell's furthest atom, of O, moved 0.60 Å; less sure, for charge in r²SCAN's own bands)", "another pair of endings ties with the first, in this ranking or in the potential's alone, so its values could have come first"], "bonding": "shortest distance across 1.73 Å (Al–O, the film's atom first); contacts within 1.17 times their covalent radii and 0.7 Å of both atoms' shortest: Al–O 6.0 per nm² at 1.73–1.87 Å, Al–Pb 4.0 per nm² at 2.92–2.94 Å", "structure": {"cell_A": [[3.808, 6.585, 0.0], [-3.808, 6.585, 0.0], [0.0, 0.0, 48.0]], "symbols": "O Ti O O Ti O O Ti O O Ti O O Pb Ti O O O O Ti Pb O O Ti O O Ti O O Ti O O Ti O O Pb Ti O O O O Ti Pb O O Ti O O Ti O O Ti O O Ti O O Pb Ti O O O O Ti Pb O O Ti O O Ti O O Ti O O Ti O O Pb Ti O O O O Ti Pb O Al Al Al Al Al Al Al Al Al Al Al Al Al Al Al Al Al Al Al Al Al Al Al Al Al Al Al Al Al Al Al Al Al Al Al Al Al Al Al Al Al Al", "substrate_atoms": 88, "positions_from_the_learned_potential_A": [[-2.85, 7.47, 7.05], [0.96, 5.83, 7.78], [0.96, 3.87, 7.53], [2.86, 5.77, 8.07], [0.96, 2.3, 8.33], [-0.95, 8.57, 8.91], [-2.85, 6.56, 9.54], [2.86, 6.42, 9.95], [0.95, 2.86, 10.33], [-0.95, 11.4, 10.66], [-0.95, 9.48, 10.8], [-0.95, 7.53, 11.46], [-0.95, 9.74, 12.62], [0.95, 4.88, 12.87], [-0.95, 7.86, 13.4], [-2.86, 8.07, 13.69], [2.86, 6.07, 13.89], [0.95, 4.05, 15.06], [-0.95, 8.64, 15.26], [0.95, 2.26, 15.55], [2.86, 5.24, 16.08], [-2.86, 6.97, 16.33], [0.95, 2.64, 17.5], [-2.86, 7.25, 18.13], [0.95, 5.33, 18.41], [-0.95, 7.33, 18.53], [0.95, 3.7, 19.09], [-0.95, 10.03, 19.56], [-2.86, 8.2, 20.0], [-0.95, 7.94, 20.47], [0.95, 4.31, 21.03], [2.86, 6.31, 21.15], [-0.95, 10.98, 21.43], [-0.96, 9.01, 22.07], [-0.95, 11.26, 23.25], [0.96, 6.38, 23.43], [-0.95, 9.38, 23.98], [0.95, 2.99, 24.33], [-0.96, 7.59, 24.47], [0.76, 5.61, 25.76], [-0.98, 10.11, 25.86], [0.92, 3.89, 26.08], [-0.98, 6.98, 26.67], [1.0, 3.69, 28.04], [0.96, 7.47, 7.05], [-2.85, 5.83, 7.78], [0.96, 10.46, 7.53], [-0.95, 5.77, 8.07], [0.96, 8.89, 8.33], [-0.95, 1.98, 8.91], [0.95, 6.56, 9.54], [-0.95, 6.42, 9.95], [0.95, 9.45, 10.33], [-0.95, 4.82, 10.66], [-0.95, 2.9, 10.8], [2.86, 7.53, 11.46], [-0.95, 3.15, 12.62], [0.95, 11.46, 12.87], [2.86, 7.86, 13.4], [0.95, 8.07, 13.69], [-0.95, 6.07, 13.89], [0.95, 10.63, 15.06], [-0.95, 2.05, 15.26], [0.95, 8.84, 15.55], [-0.95, 5.24, 16.08], [0.95, 6.97, 16.33], [0.95, 9.23, 17.5], [0.95, 7.25, 18.13], [-2.86, 5.33, 18.41], [2.86, 7.33, 18.53], [0.95, 10.29, 19.09], [-0.95, 3.44, 19.56], [0.95, 8.2, 20.0], [2.86, 7.94, 20.47], [0.95, 10.9, 21.03], [-0.95, 6.31, 21.15], [-0.95, 4.39, 21.43], [-0.95, 2.42, 22.04], [-0.96, 4.65, 23.23], [-2.86, 6.38, 23.44], [-0.95, 2.7, 23.99], [0.95, 9.55, 24.31], [2.85, 7.54, 24.37], [-2.66, 5.66, 25.75], [-0.93, 3.36, 25.93], [0.97, 10.49, 26.05], [2.81, 7.15, 27.25], [0.91, 10.15, 27.79], [0.34, 8.69, 40.95], [1.98, 9.01, 38.66], [1.43, 7.44, 36.4], [0.34, 8.7, 34.14], [1.99, 9.04, 31.86], [1.34, 7.38, 29.71], [-1.29, 3.99, 40.95], [0.34, 4.31, 38.66], [-0.2, 2.74, 36.4], [-1.29, 3.99, 34.14], [0.39, 4.28, 31.81], [-0.06, 2.75, 29.28], [-0.2, 11.52, 40.95], [-2.38, 5.25, 38.66], [0.89, 10.26, 36.4], [-0.2, 11.52, 34.14], [-2.4, 5.22, 31.93], [0.94, 10.19, 29.53], [-1.84, 6.81, 40.95], [-0.2, 7.13, 38.66], [-0.75, 5.56, 36.4], [-1.83, 6.81, 34.14], [-0.2, 7.11, 31.98], [-0.81, 5.55, 29.77], [3.06, 7.75, 40.95], [-2.92, 8.07, 38.66], [-3.47, 6.5, 36.4], [3.06, 7.76, 34.14], [0.85, 1.52, 31.89], [-3.39, 6.5, 29.67], [1.43, 3.05, 40.95], [-0.74, 9.95, 38.66], [-1.29, 8.38, 36.4], [1.43, 3.05, 34.14], [-0.75, 10.02, 31.86], [-1.22, 8.32, 29.81], [0.88, 5.87, 40.95], [2.52, 6.19, 38.66], [1.97, 4.62, 36.4], [0.89, 5.87, 34.14], [2.53, 6.2, 31.89], [1.96, 4.7, 29.3]], "relaxed_positions_A": [[-2.85, 7.47, 7.05], [0.96, 5.83, 7.78], [0.96, 3.87, 7.53], [2.86, 5.77, 8.07], [0.96, 2.3, 8.33], [-0.95, 8.57, 8.91], [-2.85, 6.56, 9.54], [2.86, 6.42, 9.95], [0.95, 2.86, 10.33], [-0.95, 11.4, 10.66], [-0.95, 9.48, 10.8], [-0.95, 7.53, 11.46], [-0.95, 9.74, 12.62], [0.95, 4.88, 12.87], [-0.95, 7.86, 13.4], [-2.86, 8.07, 13.69], [2.86, 6.07, 13.89], [0.95, 4.05, 15.06], [-0.95, 8.64, 15.26], [0.95, 2.26, 15.55], [2.86, 5.24, 16.08], [-2.86, 6.97, 16.33], [0.95, 2.64, 17.5], [-2.86, 7.25, 18.13], [0.95, 5.33, 18.41], [-0.95, 7.33, 18.53], [0.95, 3.7, 19.09], [-0.95, 10.03, 19.56], [-2.86, 8.2, 20.0], [-0.95, 7.94, 20.47], [0.95, 4.31, 21.03], [2.86, 6.31, 21.15], [-0.95, 10.98, 21.43], [-0.96, 9.0, 22.05], [-0.94, 11.25, 23.23], [0.95, 6.39, 23.52], [-0.96, 9.36, 23.99], [0.95, 3.01, 24.33], [-0.97, 7.59, 24.46], [0.82, 5.6, 25.76], [-0.97, 10.08, 25.88], [0.94, 3.9, 26.1], [-1.13, 7.05, 26.79], [1.02, 3.85, 28.11], [0.96, 7.47, 7.05], [-2.85, 5.83, 7.78], [0.96, 10.46, 7.53], [-0.95, 5.77, 8.07], [0.96, 8.89, 8.33], [-0.95, 1.98, 8.91], [0.95, 6.56, 9.54], [-0.95, 6.42, 9.95], [0.95, 9.45, 10.33], [-0.95, 4.82, 10.66], [-0.95, 2.9, 10.8], [2.86, 7.53, 11.46], [-0.95, 3.15, 12.62], [0.95, 11.46, 12.87], [2.86, 7.86, 13.4], [0.95, 8.07, 13.69], [-0.95, 6.07, 13.89], [0.95, 10.63, 15.06], [-0.95, 2.05, 15.26], [0.95, 8.84, 15.55], [-0.95, 5.24, 16.08], [0.95, 6.97, 16.33], [0.95, 9.23, 17.5], [0.95, 7.25, 18.13], [-2.86, 5.33, 18.41], [2.86, 7.33, 18.53], [0.95, 10.29, 19.09], [-0.95, 3.44, 19.56], [0.95, 8.2, 20.0], [2.86, 7.94, 20.47], [0.95, 10.9, 21.03], [-0.95, 6.31, 21.15], [-0.95, 4.39, 21.43], [-0.94, 2.42, 22.04], [-0.96, 4.64, 23.23], [-2.86, 6.4, 23.45], [-0.95, 2.73, 23.99], [0.95, 9.53, 24.31], [2.87, 7.57, 24.4], [-2.72, 5.64, 25.7], [-0.93, 3.37, 25.95], [0.96, 10.49, 26.06], [2.88, 7.31, 27.06], [0.9, 10.31, 27.83], [0.38, 8.93, 40.93], [2.02, 9.25, 38.65], [1.47, 7.68, 36.39], [0.39, 8.94, 34.13], [2.01, 9.28, 31.81], [1.45, 7.66, 29.61], [-1.25, 4.23, 40.93], [0.39, 4.55, 38.65], [-0.16, 2.98, 36.39], [-1.25, 4.23, 34.13], [0.41, 4.54, 31.78], [-0.07, 2.96, 29.34], [-0.16, 11.76, 40.93], [-2.33, 5.49, 38.65], [0.93, 10.5, 36.39], [-0.16, 11.76, 34.13], [-2.37, 5.5, 31.87], [0.97, 10.53, 29.54], [-1.79, 7.05, 40.93], [-0.16, 7.37, 38.65], [-0.7, 5.8, 36.39], [-1.79, 7.05, 34.13], [-0.15, 7.36, 31.94], [-0.74, 5.82, 29.68], [3.1, 7.99, 40.93], [-2.88, 8.31, 38.65], [-3.42, 6.74, 36.39], [3.11, 7.99, 34.13], [0.91, 1.78, 31.83], [-3.35, 6.77, 29.57], [1.47, 3.29, 40.93], [-0.7, 10.19, 38.65], [-1.25, 8.62, 36.39], [1.47, 3.29, 34.13], [-0.72, 10.26, 31.79], [-1.14, 8.54, 29.74], [0.93, 6.11, 40.93], [2.56, 6.43, 38.65], [2.02, 4.86, 36.39], [0.93, 6.11, 34.13], [2.56, 6.46, 31.84], [1.98, 4.92, 29.3]], "largest_force_eV_per_A": 0.078}, "notes_on_the_results": {"warnings": ["The joined cell has rearranged, moving an atom of O in PbTi₃O₇ by 2.3 Å, and another search could end elsewhere."]}, "run_times": ["structure search with the learned potential PET-MAD and D3 (130 atoms): 245 s on 16 vCPUs (AMD EPYC).", "r²SCAN+rVV10 potentials and edges of a bulk crystal in our DFT code (22 atoms): 18 s on 16 vCPUs (AMD EPYC).", "HSE06 band edges of a bulk crystal in our DFT code (22 atoms): 10 s on 60 vCPUs (AMD EPYC).", "r²SCAN+rVV10 relaxation of a slab in our DFT code, 5 runs (42 to 130 atoms): 30 to 1,262 s each on 16 vCPUs (AMD EPYC).", "r²SCAN+rVV10 single point of a slab in our DFT code, 5 runs (42 to 130 atoms): 36 to 363 s each on 16 vCPUs (AMD EPYC, Intel Xeon)."]}